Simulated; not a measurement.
{"series": "Adsorption of WF6 on monoclinic HfO₂(-111), beyond DFT", "what_changes": "how the surface is ended", "about": "These values are gathered from the members' own records, and the series may have further members that aren't given here. A pair of members is compared in the methods that have both. The methods disagree on it if two put it in opposite orders, each by more than any stated margin, and it's otherwise too close to tell if one is within that margin. Signs are counted likewise. A percentage is null where the mean size is within the margin. Agreement between methods doesn't show that they're right.", "quantities": [{"quantity": "adsorption energy, in eV", "methods_and_checks": ["Plane-wave PAW DFT, with one adsorbate in a periodic slab's cell. A learned potential proposed the poses, r²SCAN+rVV10 relaxed the best, and the other functionals took its lowest structure, which they relaxed again on metals and left as it was elsewhere, so another form may be lower in them. Each value is for the lowest structure found in which the adsorbate stays whole, counted from the clean slab and the free adsorbate, and is negative for binding. A member that reacted in every start, or in effect in its lowest structure, is missing. Reactions weren't searched for and no barrier was calculated, so a member with no remark on a lower product may be only metastable too. Members can also differ in their cell, as each one's coverage shows, and unlike surfaces in their slab's thickness and in how fully they're ended. The methods beyond DFT are single points on r²SCAN+rVV10's structures. The RPA takes the whole slab and PBEsol's orbitals, and rSE adds renormalised single excitations. A CCSD(T)-corrected value is RPA+rSE's on the slab, or failing that r²SCAN+rVV10's, plus CCSD(T)'s difference from it on a capped cluster."], "members": [{"member": "bare monoclinic HfO₂(-111)", "note": "0.8 per nm²; W bonded to the surface's O at 1.83 Å; the search also met a lower product of a reaction, at -3.06 eV in r²SCAN+rVV10; in r²SCAN+rVV10 its class is unchecked against measurements; in RPA+rSE its class is unchecked against measurements", "RPA+rSE": -2.4, "RPA": -2.49, "r²SCAN+rVV10": -2.7, "rev-vdW-DF2": -2.11, "RPBE-D3": -1.71, "HSE06-D3": -2.67, "ωB97M-V": -2.78}, {"member": "fluorinated monoclinic HfO₂(-111), with 18.3 F per nm²", "note": "0.8 per nm²; F bonded to the surface's Hf at 2.40 Å, with 1 Hf–F bond of the slab opened; counted from a metastable form of the clean slab; in r²SCAN+rVV10 its class is unchecked against measurements; in RPA+rSE its class is unchecked against measurements", "RPA+rSE": -0.49, "RPA": -0.41, "r²SCAN+rVV10": -0.52, "rev-vdW-DF2": -0.27, "RPBE-D3": -0.19, "HSE06-D3": -0.55, "ωB97M-V": -0.49}, {"member": "hydroxylated monoclinic HfO₂(-111), with 2.3 terminal OH and 2.3 bridging OH per nm²", "note": "0.8 per nm²; W bonded to the surface's O at 1.95 Å, hydrogen-bonded; in r²SCAN+rVV10 its class is unchecked against measurements; in RPA+rSE its class is unchecked against measurements", "RPA+rSE": -2.44, "RPA": -2.43, "r²SCAN+rVV10": -2.74, "rev-vdW-DF2": -1.97, "RPBE-D3": -1.28, "HSE06-D3": -2.52, "ωB97M-V": -2.71}], "agreement": {"margin": 0.05, "all methods": {"on_each_member's_sign": {"agree": 3, "disagree": 0}, "on_each_pair's_order": {"agree": 2, "disagree": 0, "too_close_to_tell": 1}}, "RPA against RPA+rSE": {"on_each_member's_sign": {"agree": 3, "disagree": 0}, "on_each_pair's_order": {"agree": 2, "disagree": 0, "too_close_to_tell": 1}, "mean_difference": 0.0, "mean_absolute_difference_as_percent_of_the_mean_size": 3.4, "mean_absolute_difference_in_changes_between_members_as_percent_of_their_mean_size": 8.7}, "r²SCAN+rVV10 against RPA+rSE": {"on_each_member's_sign": {"agree": 3, "disagree": 0}, "on_each_pair's_order": {"agree": 2, "disagree": 0, "too_close_to_tell": 1}, "mean_difference": -0.21, "mean_absolute_difference_as_percent_of_the_mean_size": 11.8, "mean_absolute_difference_in_changes_between_members_as_percent_of_their_mean_size": 13.8}, "rev-vdW-DF2 against RPA+rSE": {"on_each_member's_sign": {"agree": 3, "disagree": 0}, "on_each_pair's_order": {"agree": 2, "disagree": 0, "too_close_to_tell": 1}, "mean_difference": 0.327, "mean_absolute_difference_as_percent_of_the_mean_size": 18.4, "mean_absolute_difference_in_changes_between_members_as_percent_of_their_mean_size": 12.8}, "RPBE-D3 against RPA+rSE": {"on_each_member's_sign": {"agree": 3, "disagree": 0}, "on_each_pair's_order": {"agree": 2, "disagree": 0, "too_close_to_tell": 1}, "mean_difference": 0.717, "mean_absolute_difference_as_percent_of_the_mean_size": 40.3, "mean_absolute_difference_in_changes_between_members_as_percent_of_their_mean_size": 44.1}, "HSE06-D3 against RPA+rSE": {"on_each_member's_sign": {"agree": 3, "disagree": 0}, "on_each_pair's_order": {"agree": 2, "disagree": 0, "too_close_to_tell": 1}, "mean_difference": -0.137, "mean_absolute_difference_as_percent_of_the_mean_size": 7.7, "mean_absolute_difference_in_changes_between_members_as_percent_of_their_mean_size": 10.8}, "ωB97M-V against RPA+rSE": {"on_each_member's_sign": {"agree": 3, "disagree": 0}, "on_each_pair's_order": {"agree": 2, "disagree": 0, "too_close_to_tell": 1}, "mean_difference": -0.217, "mean_absolute_difference_as_percent_of_the_mean_size": 12.2, "mean_absolute_difference_in_changes_between_members_as_percent_of_their_mean_size": 19.5}}}]}